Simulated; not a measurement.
{"property": "nucleation of a metal on a surface: a small cluster, flat against heaped", "metal": "Co", "atoms": 2, "substrate": "bare Si(100), with buckled dimers (p(2×2))", "series": ["Co clusters on bare Si(100), with buckled dimers (p(2×2)), by the number of atoms", "Clusters of 2 atoms on bare Si(100), with buckled dimers (p(2×2)), by the metal", "Clusters of 2 Co atoms, by the substrate"], "slab": "The slab was cut from the bulk crystal, with 7 atomic layers and an H-capped back. The lowest 2 layers and their H are held. Its cell has 72 atoms. The p(2×2) buckling stands in for the real face's closely related c(4×2).", "method": "Plane-wave PAW DFT, with a dipole correction, a 2×2 k-mesh shifted off Γ and 0.03 eV of Gaussian smearing, from which the energies are extrapolated to none. r²SCAN+rVV10 (cutoff 510 eV) chose the structures. PBEsol (510 eV) and rev-vdW-DF2 (510 eV) relaxed those again wherever they give a value, with no wider search. All are on r²SCAN+rVV10's lattice. HSE06+D3(BJ) (510 eV) gives single points on r²SCAN+rVV10's structures. In the DFT code each final energy had a search for lower electronic states with collinear spins, which doesn't try every magnetic order. There is no spin–orbit, zero-point or thermal term, and no vibrations were calculated. The free atom is in each method's lowest state, which needn't be the real atom's.", "search": "The learned potentials PET-MAD-S v1.6.0 and PET-OMat-S v1.0.0 (with D3) and a third one relaxed 406 random, grown and altered starts, some of them as deep as the lone adatom, and any that split or came within 4.3 Å of its periodic image was dropped. r²SCAN+rVV10 at 450 eV on a 1×1 k-mesh shifted off Γ began to relax 32 of their low structures, and went on with 14, of which 7 had the full settings. A potential also chose some of the relaxations' steps, but every structure here ends on DFT's own forces (at most 0.06 eV/Å, or 0.08 in the other relaxed methods). The lone adatom was relaxed from a structure that another search had found.", "definitions": "A cluster is heaped if an atom sits on top of others, or stands over 1.2 Å above one and clearly further from the slab, so an upright one counts. Any other is called flat, and can be tilted, puckered or even three-dimensional. Either may be a saddle. One under which a bond of the slab has parted counts apart, as reacted. Reactions, alloying and defects weren't searched for. But for their difference, the energies are of the lower of flat and heaped, and a positive binding is a gain.", "known_errors": "This method missed our own marks against measurements. In r²SCAN+rVV10, dimers' binding on metals had a median error of 47% (0.09 eV; always guessing the measured median gives 34%), too strong in 6 of 14, with the right sign in 10 of 11 changes over 0.1 eV. Lone atoms' binding, nearly all on metals, had a median error of 26% (0.53 eV; always guessing the measured median gives 15%), too strong in 21 of 26, with the right sign in 48 of 62 changes over 0.1 eV. Whether the flat cluster of six is the lower gave the observed wetting in 50 of 59 pairs, and wrongly said 'wets' in 9 and 'does not wet' in 0, while guessing that metals alone are wetted gets 50. No nitride, silica or passivated face was among these. A search of twice the effort from another seed, on 25 random pairs of this sort, ended over 0.1 eV lower for 8 of 129 structures and as much higher for 1 (by at most 1.2 eV, or 11% of that one's binding against free atoms). It found 6 forms that the first hadn't, and missed 3. With a denser mesh (and a metal one layer thicker) or a wider sheet, the binding per atom of 12 clusters of four against free atoms moved by at most 0.09 eV (2%). Heaped less flat moved by at most 0.11 eV (10% of its mean size), but for one case whose new search missed the lowest heap, by 2.0 eV.", "doubts": ["Some of these results are doubtful; see the notes after them."], "energies_eV": {"heaped less flat, for the whole cluster (positive if flat is lower)": {"r²SCAN+rVV10": 1.36, "rev-vdW-DF2": 1.27, "HSE06+D3(BJ)": 0.88}, "binding per atom, against lone adatoms": {"r²SCAN+rVV10": -0.92, "rev-vdW-DF2": -0.9, "HSE06+D3(BJ)": -0.48}, "binding of the last atom, against a lone adatom": {"r²SCAN+rVV10": -1.84, "rev-vdW-DF2": -1.8, "HSE06+D3(BJ)": -0.97}, "energy per atom over the bulk metal": {"r²SCAN+rVV10": 0.52, "rev-vdW-DF2": 0.54}, "binding per atom, against free atoms": {"r²SCAN+rVV10": 4.38, "rev-vdW-DF2": 4.63, "HSE06+D3(BJ)": 3.22}}, "agreement_on_the_sign": {"heaped less flat, for the whole cluster (positive if flat is lower)": "all 3 methods agree", "binding per atom, against lone adatoms": "all 3 methods agree"}, "changes_of_form": ["In PBEsol the flat cluster reacted with the surface.", "The methods' values for the flat cluster are of unlike magnetic states, whose atoms' moments sum to 2.7 μB in r²SCAN+rVV10, 0.0 μB in PBEsol, 1.6 μB in rev-vdW-DF2 and 3.2 μB in HSE06+D3(BJ)."], "reacted_over_the_lowest_intact_in_r²SCAN+rVV10_eV": -0.91, "structures_in_r²SCAN+rVV10": {"surface_cell_ang": [[10.87, 0.0], [0.0, 10.87]], "flat": {"shape": "a line", "raised_atoms": 0, "distances_between_neighbours_ang": [2.83], "each_atom's_nearest_in_the_slab_ang": ["Si 2.30, Si 2.30, Si 2.37, Si 2.41, Si 2.43, Si 2.57", "Si 2.29, Si 2.30, Si 2.38, Si 2.38, Si 2.42, Si 2.42"], "heights_over_the_clean_slab's_highest_atom_but_H_ang": [-1.88, -1.86], "largest_move_of_a_slab_atom_but_H_ang": 0.95, "atoms'_Hirshfeld_moments_muB": [1.3, 1.4], "moment_of_the_cell_muB": 4.0, "highest_filled_and_lowest_empty_level_on_the_mesh_from_the_vacuum_eV": [-5.19, -4.82], "binding_within_the_cluster_lifted_off_and_frozen_eV": 1.34, "binding_of_that_frozen_cluster_to_the_slab_eV": 7.41, "distance_to_its_periodic_image_ang": 9.1, "atoms_from_its_middle_ang": ["Co 1.00 -1.00 -0.01", "Co -1.00 1.00 0.01"], "nearest_slab_atoms_ang": ["Si 1.17 1.62 0.44", "Si -1.62 -1.17 0.44", "Si 2.46 0.38 -1.12", "Si -0.38 -2.46 -1.12", "Si 1.83 -1.83 2.06", "Si -0.29 3.12 -0.81", "Si -3.12 0.29 -0.81", "Si 0.01 -0.01 1.95", "Si -1.65 1.65 -2.23", "Si 1.06 -1.06 -2.44", "Si 3.53 -1.09 0.49", "Si 1.09 -3.53 0.49"]}, "heaped": {"shape": "a line", "raised_atoms": 1, "distances_between_neighbours_ang": [2.72], "each_atom's_nearest_in_the_slab_ang": ["Si 2.31, Si 2.39, Si 2.39, Si 2.42, Si 2.45, Si 2.49", "Si 2.19, Si 2.23, Si 2.39"], "heights_over_the_clean_slab's_highest_atom_but_H_ang": [-1.82, 0.35], "largest_move_of_a_slab_atom_but_H_ang": 0.58, "atoms'_Hirshfeld_moments_muB": [1.5, 1.8], "moment_of_the_cell_muB": 4.0, "highest_filled_and_lowest_empty_level_on_the_mesh_from_the_vacuum_eV": [-5.07, -4.69], "binding_within_the_cluster_lifted_off_and_frozen_eV": 1.48, "binding_of_that_frozen_cluster_to_the_slab_eV": 5.9, "distance_to_its_periodic_image_ang": 9.7, "atoms_from_its_middle_ang": ["Co -0.41 -0.71 -1.08", "Co 0.41 0.71 1.08"], "nearest_slab_atoms_ang": ["Si -1.70 0.43 0.57", "Si 0.34 1.47 -1.01", "Si -2.64 -1.47 -0.67", "Si 1.18 2.94 0.70", "Si 1.74 -0.17 -2.04", "Si -1.12 -2.92 -1.88", "Si 0.23 -1.50 -3.36"]}, "reacted": {"shape": "a line", "distances_between_neighbours_ang": [2.66], "each_atom's_nearest_in_the_slab_ang": ["Si 2.11, Si 2.15, Si 2.19, Si 2.30, Si 2.36", "Si 2.22, Si 2.29, Si 2.30, Si 2.36, Si 2.44, Si 2.50"], "heights_over_the_clean_slab's_highest_atom_but_H_ang": [-0.74, -1.94], "slab_bonds_parted": {"Si–Si": 2}, "largest_move_of_a_slab_atom_but_H_ang": 0.95, "atoms'_Hirshfeld_moments_muB": [0.0, 0.0], "moment_of_the_cell_muB": 0.0, "highest_filled_and_lowest_empty_level_on_the_mesh_from_the_vacuum_eV": [-4.98, -4.46], "distance_to_its_periodic_image_ang": 9.4, "atoms_from_its_middle_ang": ["Co 0.81 0.87 0.60", "Co -0.81 -0.87 -0.60"], "nearest_slab_atoms_ang": ["Si 1.70 2.75 0.93", "Si -0.93 1.56 -0.46", "Si 2.21 -0.69 -0.05", "Si -2.30 -2.36 -1.26", "Si -2.95 -0.34 0.02", "Si 0.90 0.63 -1.69", "Si -0.58 -0.68 -2.88", "Si -1.21 0.25 1.66", "Si -0.35 -3.11 -0.03", "Si 0.47 -1.46 1.47", "Si 3.23 1.01 1.52"]}}, "states_in_HSE06+D3(BJ)": {"flat": {"moment_of_the_cell_muB": 4.0, "highest_filled_and_lowest_empty_level_on_the_mesh_from_the_vacuum_eV": [-5.39, -4.68]}, "heaped": {"moment_of_the_cell_muB": 4.0, "highest_filled_and_lowest_empty_level_on_the_mesh_from_the_vacuum_eV": [-5.18, -4.51]}, "clean slab": {"band_edges_from_the_vacuum_on_a_2x2_mesh_through_Gamma_eV": [-5.52, -4.79]}, "D3's_part_of_heaped_less_flat_which_can_jump_with_coordination_eV": 0.07}, "lone_adatom": {"binding_against_the_free_atom_eV": {"r²SCAN+rVV10": 5.29, "PBEsol": 6.58, "rev-vdW-DF2": 5.53, "HSE06+D3(BJ)": 3.7}, "in_r²SCAN+rVV10": {"each_atom's_nearest_in_the_slab_ang": ["Si 2.25, Si 2.32, Si 2.41, Si 2.42, Si 2.45, Si 2.45"], "heights_over_the_clean_slab's_highest_atom_but_H_ang": [-1.94], "largest_move_of_a_slab_atom_but_H_ang": 0.95, "atoms'_Hirshfeld_moments_muB": [0.8], "moment_of_the_cell_muB": 1.0, "highest_filled_and_lowest_empty_level_on_the_mesh_from_the_vacuum_eV": [-5.26, -4.6]}}, "free_atom's_unpaired_electrons": {"r²SCAN+rVV10": 3.0, "PBEsol": 3.0, "rev-vdW-DF2": 3.0, "HSE06+D3(BJ)": 3.0}, "bulk_metal_cohesive_energy_eV": {"r²SCAN+rVV10": 4.89, "PBEsol": 5.82, "rev-vdW-DF2": 5.17}, "fcc_Co_over_the_hcp_that_is_the_reference_eV": {"r²SCAN+rVV10": -0.04, "PBEsol": 0.02, "rev-vdW-DF2": 0.02}, "clean_slab_in_r²SCAN+rVV10": {"band_edges_from_the_vacuum_on_a_2x2_mesh_through_Gamma_eV": [-5.36, -4.98]}, "notes_on_the_results": {"doubts": ["Under the lone adatom, a slab atom over 4.5 Å away moved by 0.8 Å, so its energy may include a change of the surface itself.", "The lone adatom lies 1.9 Å below the slab's highest atom but H, and so in the surface or a hollow of it.", "An atom of the flat cluster lies 1.9 Å below the slab's highest atom but H, and so in the surface or a hollow of it.", "An atom of the heaped cluster lies 1.8 Å below the slab's highest atom but H, and so in the surface or a hollow of it.", "The cluster that the energies use lies wholly beneath the slab's top layer, so they say nothing of how the metal binds to this surface or wets it.", "With 2 Co a reacted structure lies lower in r²SCAN+rVV10, so the intact ones that the energies use are only metastable.", "The program questioned the state or energy of the lone adatom in HSE06+D3(BJ) (dispersion_reference_change), the flat cluster in HSE06+D3(BJ) (dispersion_reference_change), the heaped cluster in HSE06+D3(BJ) (dispersion_reference_change) and the clean slab in HSE06+D3(BJ) (dispersion_reference_change)."]}, "run_times": ["relaxations with a learned potential, and not DFT, 6 runs (73 to 74 atoms): 1 to 14 s each on one shared H100.", "search for a cluster's structures on the learned potential PET-MAD-S v1.6.0, 2 runs (73 to 74 atoms): 276 to 361 s each on 8 vCPUs (AMD EPYC).", "search for a cluster's structures on the learned potential PET-OMat-S v1.0.0, 2 runs (73 to 74 atoms): 183 to 307 s each on 8 vCPUs (AMD EPYC).", "r²SCAN+rVV10 points of a first look at a cluster, in the DFT code, 15 runs (73 to 74 atoms): 59 to 192 s each on 8 vCPUs (AMD EPYC, Intel Xeon).", "r²SCAN+rVV10 points of a first look at a cluster (first steps chosen on PET-MAD-S v1.6.0, corrected to them), in the DFT code, 5 runs (73 to 74 atoms): 81 to 240 s each on 8 vCPUs (AMD EPYC, Intel Xeon).", "r²SCAN+rVV10 points of a first look at a cluster (first steps chosen on PET-OMat-S v1.0.0, corrected to them), in the DFT code, 8 runs (73 to 74 atoms): 55 to 221 s each on 8 vCPUs (AMD EPYC, Intel Xeon).", "r²SCAN+rVV10 points that relax a cluster (first steps chosen on PET-OMat-S v1.0.0, corrected to them), in the DFT code, 7 runs (73 to 74 atoms): 27 to 172 s each on 8 vCPUs (AMD EPYC, Intel Xeon).", "r²SCAN+rVV10 points that relax a cluster (first steps chosen on PET-MAD-S v1.6.0, corrected to them), in the DFT code, 4 runs (73 to 74 atoms): 23 to 129 s each on 8 vCPUs (AMD EPYC, Intel Xeon).", "r²SCAN+rVV10 points that relax a cluster, in the DFT code, 3 runs (73 to 74 atoms): 40 to 201 s each on 8 vCPUs (AMD EPYC).", "r²SCAN+rVV10 points that relax a cluster, with the search for lower states (first steps chosen on PET-OMat-S v1.0.0, corrected to them), in the DFT code, 5 runs (73 to 74 atoms): 149 to 459 s each on 16 vCPUs (AMD EPYC, Intel Xeon).", "r²SCAN+rVV10 points that relax a cluster, with the search for lower states (first steps chosen on PET-MAD-S v1.6.0, corrected to them), in the DFT code (74 atoms): 307 s on 16 vCPUs (Intel Xeon).", "r²SCAN+rVV10 points that relax a cluster, with the search for lower states, in the DFT code (74 atoms): 401 s on 16 vCPUs (Intel Xeon).", "search for a cluster's structures at the lone adatom's depth, on the learned potential PET-MAD-S v1.6.0, 4 runs (74 atoms): 77 to 96 s each on 16 vCPUs (AMD EPYC, Intel Xeon).", "search for a cluster's structures at the lone adatom's depth, on the learned potential PET-OMat-S v1.0.0, 4 runs (74 atoms): 39 to 76 s each on 16 vCPUs (AMD EPYC, Intel Xeon).", "r²SCAN+rVV10 points of a first look at a cluster (first steps chosen on PET-MAD-S v1.6.0, corrected to them), in the DFT code, 6 runs (74 atoms): 17 to 29 s each on one H100.", "r²SCAN+rVV10 points of a first look at a cluster (first steps chosen on PET-OMat-S v1.0.0, corrected to them), in the DFT code, 6 runs (74 atoms): 16 to 24 s each on one H100.", "r²SCAN+rVV10 points that relax a cluster (first steps chosen on PET-OMat-S v1.0.0, corrected to them), in the DFT code, 2 runs (74 atoms): 16 to 21 s each on one H100.", "r²SCAN+rVV10 points that relax a cluster (first steps chosen on PET-MAD-S v1.6.0, corrected to them), in the DFT code, 3 runs (74 atoms): 19 to 23 s each on one H100.", "r²SCAN+rVV10 points that relax a cluster, with the search for lower states (first steps chosen on PET-OMat-S v1.0.0, corrected to them), in the DFT code (74 atoms): 32 s on one H100.", "PBEsol points that relax a cluster, with the search for lower states (first steps chosen on PET-OMat-S v1.0.0, corrected to them), in the DFT code (74 atoms): 41 s on one H100.", "rev-vdW-DF2 points that relax a cluster, with the search for lower states (first steps chosen on PET-OMat-S v1.0.0, corrected to them), in the DFT code (74 atoms): 32 s on one H100.", "HSE06+D3(BJ) single point of a cluster on its slab, with the search for lower states, in the DFT code, 2 runs (73 to 74 atoms): 37 to 49 s each on one H100.", "r²SCAN+rVV10 single points of a cluster lifted off its slab, with the search for lower states, in the DFT code (2 atoms): 37 s on one H100.", "PBEsol points that relax a cluster, with the search for lower states (first steps chosen on PET-OMat-S v1.0.0, corrected to them), in the DFT code, 2 runs (73 to 74 atoms): 136 to 325 s each on 16 vCPUs (Intel Xeon).", "rev-vdW-DF2 points that relax a cluster, with the search for lower states (first steps chosen on PET-OMat-S v1.0.0, corrected to them), in the DFT code, 2 runs (73 to 74 atoms): 208 to 295 s each on 16 vCPUs (AMD EPYC, Intel Xeon).", "HSE06+D3(BJ) single point of a cluster on its slab, with the search for lower states, in the DFT code, 2 runs (73 to 74 atoms): 35 to 56 s each on one H200.", "r²SCAN+rVV10 single points of a cluster lifted off its slab, with the search for lower states, in the DFT code (2 atoms): 323 s on 8 vCPUs (AMD EPYC).", "r²SCAN+rVV10 relaxation of a clean slab (72 atoms): 71 s on 16 vCPUs (AMD EPYC).", "test of whether clusters break a slab's bonds, on the learned potential PET-MAD-S v1.6.0 (76 atoms): 184 s on 4 vCPUs (AMD EPYC).", "test of whether clusters break a slab's bonds, on the learned potential PET-OMat-S v1.0.0 (76 atoms): 120 s on 4 vCPUs (AMD EPYC).", "drawing of a cluster's random starts, 14 runs (73 to 78 atoms): 2 to 3 s each on 4 vCPUs (AMD EPYC).", "PBEsol relaxation of a clean slab, 2 runs (72 atoms): 16 to 53 s each on 16 vCPUs (AMD EPYC).", "PBEsol points that relax a cluster, with the search for lower states, in the DFT code (73 atoms): 214 s on 16 vCPUs (AMD EPYC).", "rev-vdW-DF2 relaxation of a clean slab, 2 runs (72 atoms): 32 to 65 s each on 16 vCPUs (AMD EPYC).", "r²SCAN+rVV10 points that relax a cluster, with the search for lower states, in the DFT code, 2 runs (73 atoms): 19 to 24 s each on one H100.", "PBEsol points that relax a cluster, with the search for lower states, in the DFT code (73 atoms): 16 s on one H100.", "rev-vdW-DF2 points that relax a cluster, with the search for lower states, in the DFT code (73 atoms): 16 s on one H100.", "r²SCAN+rVV10 single point of a clean slab, with the search for lower states, in the DFT code (72 atoms): 67 s on 16 vCPUs (AMD EPYC).", "r²SCAN+rVV10 states of a free atom in the DFT code (1 atoms): 152 s on 8 vCPUs (AMD EPYC).", "r²SCAN+rVV10 relaxation of a bulk metal in the DFT code, 2 runs (1 to 2 atoms): 13 to 14 s each on 8 vCPUs (AMD EPYC).", "r²SCAN+rVV10 single point of a clean slab, for its band edges, in the DFT code (72 atoms): 10 s on one H200.", "PBEsol single point of a clean slab, with the search for lower states, in the DFT code (72 atoms): 50 s on 16 vCPUs (AMD EPYC).", "PBEsol states of a free atom in the DFT code (1 atoms): 52 s on 8 vCPUs (AMD EPYC).", "PBEsol relaxation of a bulk metal in the DFT code, 2 runs (1 to 2 atoms): 7 to 13 s each on 8 vCPUs (AMD EPYC).", "rev-vdW-DF2 single point of a clean slab, with the search for lower states, in the DFT code (72 atoms): 58 s on 16 vCPUs (AMD EPYC).", "rev-vdW-DF2 states of a free atom in the DFT code (1 atoms): 67 s on 8 vCPUs (AMD EPYC).", "rev-vdW-DF2 relaxation of a bulk metal in the DFT code, 2 runs (1 to 2 atoms): 10 to 15 s each on 8 vCPUs (AMD EPYC).", "HSE06+D3(BJ) single point of a clean slab, with the search for lower states, in the DFT code (72 atoms): 29 s on one H100.", "HSE06+D3(BJ) states of a free atom in the DFT code (1 atoms): 136 s on 8 vCPUs (AMD EPYC).", "HSE06+D3(BJ) single point of a clean slab, for its band edges, in the DFT code (72 atoms): 12 s on one H200."]}